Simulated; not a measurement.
{"reaction": "Ta((CH3)3CN)(N(CH3)2)3 + Zn(C2H5)2 → Ta((CH3)3CN)(N(CH3)2)2(C2H5) + Zn(N(CH3)2)(C2H5)", "what": "Exchange of ligands in the gas: N(CH3)2 on Ta changes places with C2H5 on the Zn of Zn(C2H5)2.", "abbreviations": {"(CH3)3CN": "tert-butylimido, bound by N"}, "about": "One reaction of two uncharged molecules in the gas. The first is a precursor for atomic layer or chemical vapour deposition, a fragment of one or the product of its earlier exchanges, and the other a co-reactant, etchant, by-product or radical that it may meet. Such reactions run where doses overlap, and are only analogues of those on a surface. The reaction was listed by rule, so the same pair may react faster in another way, and its molecules may never have been made. Each is taken as a monomer, though some, such as BH3 and many of Al's, dimerise. Formulas show which atoms are joined, and no multiple bonds.", "method": {"program": "PySCF 2.15.1, in Gaussian basis sets with density fitting. Elements beyond Kr have scalar-relativistic core potentials, and lighter ones no relativity.", "search": "The learned potential OrbMol-v2 searched each molecule's shapes, conformers and spins. It sought the path from random guesses with the bonds half made, and by drawing the free molecules together, and followed each saddle down on both sides. Isomers of one complex are taken to interconvert freely.", "structures": "The lowest few forms of each molecule and the lowest path's saddles were relaxed in ωB97X-D3(BJ), in def2-TZVP with def2-SVP on C and H. So were that path's intermediates, and the reactants' complex and the deepest one where the potential binds them by over 34 kJ/mol, in one whole spin. That functional also gave the harmonic vibrations (by finite differences), the dipoles, the Mayer bond orders and the Hirshfeld charges, whose free atoms are spherical, spin-restricted Hartree–Fock ones.", "energies": "Single points on those structures in def2-TZVPD, with no counterpoise correction. ωB97M-V is the main method, and each molecule has the spin that is lowest in it. Open shells are unrestricted, and so is a singlet saddle, pair's complex or molecule with a partly filled d shell, where ωB97X-D3(BJ) finds that lower. Those states were tested for stability only in that functional, from which the others start. The d⁰ molecules of Cr, Ru and Os were tested too, unless a doubt says otherwise, but are taken as open shells only where all four functionals prefer that by 8 kJ/mol or more, since exact exchange favours it. Other singlet molecules are restricted and untested. r²SCAN has no exact exchange, and usually puts barriers too low. Spin–orbit coupling is left out, but for the levels of free O, OH and halogen atoms, which are from separate first-order PBE0 runs in our DFT code.", "thermal_terms": "Ideal gases at 1 bar, of rigid rotors with unscaled harmonic vibrations, each in one conformer. The entropy of modes under about 100 cm⁻¹ is damped by Grimme's formula. All the methods share these terms."}, "known_errors": ["Against measurements on small molecules, ωB97M-V missed three of our five marks. Its reaction enthalpies are off by 7 kJ/mol on average (8%) in 27 cases with no transition metal, which passed, and by 20 (24%) in 14 with one, which missed. Its 16 rates of abstraction are off threefold on average, which passed. Its 12 other rates are off twentyfold, and their changes between like cases by 106%, which missed. The worst are its only two of transition metals: Ti(NMe2)4 with NH3 is ten million times too slow, for no known reason, and Fe(CO)4 with H2, which changes spin, 20,000 times too fast. Its 20 activation energies are off by 7 kJ/mol (42%), which missed. In that order CCSD(T), which lacks that Ti case, is off by 6%, 16%, elevenfold, eightfold and 21%. Four more cases have no calculated rate. Nearly all the rates are of silanes and germanes, and none is of Mo, W, Ru, Rh or Ir, nor of an exchange between centres, a silylation, an addition to an oxo or a transfer of O.", "In 47 random cases with a rate, most of them small, a separate search from other random starts gave one over ten times higher in 1 (2%), by 300,000 times, and over ten times lower in 2.", "DFT refines only the potential's lowest saddle for a stage, unless that fails. "], "molecules": {"Ta((CH3)3CN)(N(CH3)2)3": {"spin": "singlet", "reacting_bonds": ["Ta–N 2.00 Å, order 1.06"], "charges_e": ["Ta +0.67"], "dipole_D": 1.52, "symmetry_number": 3}, "Zn(C2H5)2": {"spin": "singlet", "reacting_bonds": ["Zn–C 1.96 Å, order 0.97"], "charges_e": ["Zn +0.48"], "dipole_D": 0.13, "symmetry_number": 2}, "Ta((CH3)3CN)(N(CH3)2)2(C2H5)": {"spin": "singlet", "reacting_bonds": ["Ta–C 2.19 Å, order 1.01"], "charges_e": ["Ta +0.66"], "dipole_D": 1.96, "symmetry_number": 1}, "Zn(N(CH3)2)(C2H5)": {"spin": "singlet", "reacting_bonds": ["Zn–N 1.82 Å, order 0.98"], "charges_e": ["Zn +0.50"], "dipole_D": 0.35, "symmetry_number": 1}}, "reaction_enthalpy_at_298_K_kJ_mol": {"ωB97M-V": 62.4, "PW6B95-D3(BJ)": 65.8, "PBE0-D3(BJ)": 62.0, "r²SCAN-D4": 61.7, "range": "4.1 kJ/mol, 7% of their mean size", "signs": "agree"}, "of_which_zero_point_kJ_mol": -2.0, "reaction_entropy_at_298_K_J_mol_K": 27.1, "ωB97M-V_reaction_free_energy_at_1_bar_kJ_mol": {"100 °C": 52.6, "200 °C": 50.2, "300 °C": 48.0, "400 °C": 45.7}, "paths": [{"whole_spin": "singlet", "tries": 148, "path": "The lowest found, which DFT didn't confirm whole, so it has no rate. A lower one may exist.", "stages": [{"no_saddle_in_DFT": "The potential has one between the reactants' complex and the products' complex. Its run crashed, or ran out of time or memory."}], "lowest_complexes_found": [{"what": "the products' complex", "enthalpy_over_the_free_reactants_at_298_K_kJ_mol": {"ωB97M-V": -80.6, "PW6B95-D3(BJ)": -78.0, "PBE0-D3(BJ)": -73.6, "r²SCAN-D4": -76.9, "range": "7.0 kJ/mol, 9% of their mean size", "signs": "agree"}, "entropy_at_298_K_J_mol_K": -221.8, "parting": ["Ta–N 2.24 Å, order 0.42", "Zn–C 3.06 Å, order 0.04"], "forming": ["Ta–C 2.21 Å, order 1.06", "Zn–N 2.05 Å, order 0.48"], "other_bonds_between_the_two": ["N–Zn 2.05 Å, order 0.57"], "charge_on_the_first_reactants_atoms_e": -0.05}, {"what": "the reactants' complex", "enthalpy_over_the_free_reactants_at_298_K_kJ_mol": {"ωB97M-V": -47.1, "PW6B95-D3(BJ)": -46.4, "PBE0-D3(BJ)": -41.5, "r²SCAN-D4": -44.0, "range": "5.6 kJ/mol, 13% of their mean size", "signs": "agree"}, "entropy_at_298_K_J_mol_K": -205.8, "parting": ["Ta–N 2.03 Å, order 0.91", "Zn–C 1.99 Å, order 1.00"], "forming": ["Ta–C 3.76 Å, order 0.00", "Zn–N 2.44 Å, order 0.12"], "charge_on_the_first_reactants_atoms_e": 0.21}]}], "run_times": ["search over shapes, conformers and spins, with the learned potential OrbMol-v2, 2 runs (40 to 42 atoms): 233 to 234 s each on 16 vCPUs (AMD EPYC).", "ωB97X-D3(BJ) relaxations and vibrations, and single points in four functionals, in PySCF (42 atoms): 6,239 s on 32 vCPUs (AMD EPYC).", "search over shapes, conformers and spins, with the learned potential OrbMol-v2, 2 runs (15 to 17 atoms): 30 to 48 s each on 4 vCPUs (AMD EPYC).", "ωB97X-D3(BJ) relaxations and vibrations, and single points in four functionals, in PySCF, 2 runs (15 to 17 atoms): 303 to 546 s each on 8 vCPUs (AMD EPYC).", "ωB97X-D3(BJ) relaxations and vibrations, and single points in four functionals, in PySCF (40 atoms): 7,516 s on 16 vCPUs (AMD EPYC).", "search for a reaction's path, with the learned potential OrbMol-v2 (57 atoms): 9,593 s on 16 vCPUs (AMD EPYC).", "a saddle search in PySCF, with no result as it passed its time limit: 60,004 s on 32 vCPUs (AMD EPYC).", "a saddle search in PySCF, with no result as it passed its time limit: 60,004 s on 60 vCPUs (Intel Xeon).", "ωB97X-D3(BJ) relaxation of a complex, its vibrations, and single points in four functionals, in PySCF, 2 runs (57 atoms): 27,677 to 31,579 s each on 32 vCPUs (AMD EPYC)."]}